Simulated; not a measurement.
{"title": "Bi (adatom) + As (top layer) → Bi (top layer) + As (adatom), on GaAs(110)", "sort": "incorporation of an adatom", "process": "epitaxy on GaAs from the vapour, or its doping, pretreatment or contamination", "equation": "Bi (adatom) + As (top layer) → Bi (top layer) + As (adatom)", "surface": "GaAs(110): unreconstructed, and the face of cleavage rather than the usual one of growth. It is clean.", "series": [{"series": "incorporation of an adatom, as the dopant changes (its sublattice: anion sites; crystal: GaAs; face: (110); cover: none)", "what_changes": "the dopant", "here": "Bi"}, {"series": "incorporation of an adatom, as the crystal changes (dopant: Bi; its sublattice: anion sites; face: (110); cover: none)", "what_changes": "the crystal", "here": "GaAs"}], "method": {"slab": "The slab has 5 atomic layers, and was built at the bulk's r²SCAN+rVV10 lattice constants. Its lowest layer is held, as is the underside's ending of H. The top's reconstruction and cover were chosen, and weren't tested against others. For this record DFT relaxed all but the 24 held atoms of the slab's 73 (BiGa₃₀As₃₀H₁₂), in a periodic cell of 11.98 by 11.30 Å at 90° (1.35 nm²) that is 25 Å high.", "dft": "Plane-wave PAW DFT in our DFT code, with a cutoff of 510 eV (around which the plane waves fade out), a 2×2 mesh of k-points shifted from Γ by 0.5 and 0.5 of a step, Gaussian smearing of 0.02 eV and a dipole correction. Structures were converged on r²SCAN+rVV10's own forces, to 0.03 eV/Å unless a doubt says otherwise, by our optimiser, in which a learned potential only chooses the next point. Each energy is then a single point with a search for lower electronic states, magnetic ones included. The values in HSE06-D3(BJ), rev-vdW-DF2 and RPBE are such single points on r²SCAN+rVV10's structures, and not those methods' own minima or saddles. RPBE has no dispersion term, so can put a state that dispersion binds, as it does a large adsorbed molecule, far too high.", "search": "Where a state's sites or forms were searched, that was done with the potential PET-MAD (PET-MAD-S 1.6, learned from r²SCAN without spin), with D3(BJ) added. DFT relaxed the lowest few, and its lowest is given, passing over any that were seen to have split or swapped atoms. A lower form may exist.", "warnings": "The optimiser's points go through the program's interface for dynamics, which can warn of a trajectory's energy whenever the search jumps to an unrelated structure. A real change of electronic state at a given structure shows against its single point, and is then listed as a doubt."}, "known_errors": ["This sort of energy hasn't been checked against measurements.", "On our structures, mostly of non-metals, VASP's single points repeated 133 of r²SCAN+rVV10's barriers to 0.008 eV on average (1% of their mean size), and 159 reaction energies to 0.012 eV (1%). A finer k-mesh moved such values by under 0.01 eV on average (under 1%), and by 0.17 eV at most.", "Energies are electronic ones, extrapolated to no smearing, with no zero-point, thermal or entropy terms and no spin–orbit coupling. They hold for this slab and coverage, and the slab's size wasn't varied for this case."], "values": [{"quantity": "incorporation energy", "definition": "The change in energy as an adatom of Bi and one As atom of the top layer swap roles, which is negative where that is favoured. Each adatom is in the lowest place that was found near the site, other than those in which it enters the lattice, which can be lower. The displaced atom is kept out of the dopant's own bonds, where it can lie lower. No path between the two was calculated.", "eV": {"r²SCAN+rVV10": 0.73, "HSE06-D3(BJ)": 0.7, "rev-vdW-DF2": 0.61, "RPBE": 0.66}, "agreement": "The slab's 3 methods with dispersion agree on the sign, and span 0.12 eV, or 16% of r²SCAN+rVV10's value. RPBE, without dispersion, has the same sign as r²SCAN+rVV10."}], "states": {"about": "All of these are r²SCAN+rVV10's, unless a key names another method. An atom's number is its place in the cell, and a bonded neighbour is any atom within about 1.3 times the sum of the covalent radii, which at a saddle can be a mere contact. Atoms' moments are Hirshfeld's. A slab's gap and edges are those of the whole thin slab at its k-points, surface states and underside included, so they aren't the material's own. Those points omit Γ, so they can overstate even the slab's gap, and serve only to compare states. The dipole is the whole cell's, and is positive where its positive end is on top.", "each": [{"state": "Bi as an adatom", "formula": "BiGa₃₀As₃₀H₁₂", "forms_relaxed_by_dft": 3, "bonded_neighbours_Å": {"Bi73": "As2 2.85, As8 3.35, Ga10 2.95, Ga11 2.95", "As2": "Ga4 2.46, Ga5 2.46, Ga14 2.50, Bi73 2.85"}, "bader_charges_e": {"Bi73": 0.15, "As2": -0.72}, "moments_muB": {"cell": 1.0, "Bi73": 0.58, "As8": 0.13}, "gap_eV": {"r²SCAN+rVV10": 0.83, "HSE06-D3(BJ)": 1.11}, "band_edges_from_the_vacuum_eV": {"r²SCAN+rVV10": {"highest_filled": -5.02, "lowest_empty": -4.19}, "HSE06-D3(BJ)": {"highest_filled": -5.14, "lowest_empty": -4.03}}, "dipole_e_Å": -0.02, "positions_Å": "As2 3.99 1.13 15.30; Ga4 1.88 2.31 14.83; Ga5 6.10 2.31 14.83; As8 3.99 -4.56 15.49; Ga10 2.08 -3.06 15.10; Ga11 5.91 -3.06 15.09; Ga14 3.99 -0.12 13.14; Bi73 3.99 -1.40 16.61"}, {"state": "Bi in the top layer, and the As atom that it displaced as an adatom nearby", "formula": "BiGa₃₀As₃₀H₁₂", "forms_relaxed_by_dft": 8, "bonded_neighbours_Å": {"As73": "As9 2.53, Ga5 2.57, Ga6 2.84", "Bi2": "Ga4 2.67, Ga5 2.74, Ga14 2.78"}, "bader_charges_e": {"As73": -0.21, "Bi2": -0.13}, "moments_muB": {"cell": 1.0, "As73": 0.59, "As3": 0.11}, "gap_eV": {"r²SCAN+rVV10": 0.74, "HSE06-D3(BJ)": 1.11}, "band_edges_from_the_vacuum_eV": {"r²SCAN+rVV10": {"highest_filled": -5.23, "lowest_empty": -4.49}, "HSE06-D3(BJ)": {"highest_filled": -5.38, "lowest_empty": -4.27}}, "dipole_e_Å": -0.06, "positions_Å": "Bi2 4.14 1.32 15.93; Ga4 1.92 2.46 14.98; Ga5 6.29 2.88 15.23; Ga6 9.87 2.62 15.04; As9 7.99 6.68 15.27; Ga14 4.03 0.00 13.48; As73 8.06 4.39 16.32"}]}, "run_times": ["relaxations with the learned potential PET-MAD and D3(BJ), 2 runs (73 atoms): 94 to 129 s each on 8 vCPUs (AMD EPYC, Intel Xeon).", "r²SCAN+rVV10 relaxation in our DFT code, with the learned potential PET-MAD choosing the steps, 11 runs (73 atoms): 308 to 1,507 s each on 16 vCPUs (AMD EPYC, Intel Xeon).", "r²SCAN+rVV10 single point in our DFT code, with a search for lower electronic states, 11 runs (73 atoms): 132 to 401 s each on 16 vCPUs (AMD EPYC, Intel Xeon).", "rev-vdW-DF2 single point in our DFT code, with a search for lower electronic states, 2 runs (73 atoms): 93 to 178 s each on 16 vCPUs (AMD EPYC).", "RPBE single point in our DFT code, with a search for lower electronic states, 2 runs (73 atoms): 145 to 204 s each on 16 vCPUs (Intel Xeon).", "HSE06-D3(BJ) single point in our DFT code, with a search for lower electronic states (73 atoms): 499 s on 32 vCPUs (Intel Xeon).", "HSE06-D3(BJ) single point in our DFT code, with a search for lower electronic states (73 atoms): 25 s on one H100."]}